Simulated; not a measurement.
{"series": "The wires of TaAs (TaAs type) along [100]", "what_changes": "the diameter, and with it the cross-section's shape and any surplus element", "about": "These values are gathered from the members' own records, and the series may have further members that aren't given here. A pair of members is compared in the methods that have both. The methods disagree on it if two put it in opposite orders, each by more than any stated margin, and it's otherwise too close to tell if one is within that margin. Signs are counted likewise. A percentage is null where the mean size is within the margin. Agreement between methods doesn't show that they're right.", "quantities": [{"quantity": "the ballistic conductance per area along [100], in 1/(fΩ m²)", "methods_and_checks": [{"for": ["0.44 nm, of TaAs2", "1.24 nm, of Ta12As12", "1.86 nm, of Ta27As27"], "about": "Plane-wave DFT in VASP, for perfect, free-standing cuts through the crystal, relaxed in r²SCAN in their shortest repeat, and scaled to each other method's lattice. Sizes are nominal. The ballistic conductance counts the open channels at 300 K, and isn't a resistivity. It hasn't been checked against measurements."}, {"for": ["0.62 nm, of Ta3As3", "0.80 nm, of Ta5As5", "1.01 nm, of Ta8As8", "1.64 nm, of Ta21As21"], "about": "Plane-wave DFT in VASP, for perfect, free-standing cuts through the crystal, relaxed in r²SCAN in their shortest repeat, and scaled to each other method's lattice. PBEsol+SOC has spin–orbit coupling. Sizes are nominal. The ballistic conductance counts the open channels at 300 K, and isn't a resistivity. It hasn't been checked against measurements."}], "members": [{"member": "0.44 nm, of TaAs2", "note": "The density hadn't fully settled in the relaxation's last step, so the structure and the moments that are listed with it are less sure. It has moments in r²SCAN, unlike the bulk in these runs. r²SCAN tends to overestimate a metal's moments, so they may be too large or spurious. In PBEsol the conductance changes by over half within 0.1 eV of the chemical potential, so a small error in the levels would move it much.", "r²SCAN": 1.02, "PBEsol": 0.867, "RPBE": 0.863}, {"member": "0.62 nm, of Ta3As3", "r²SCAN": 1.28, "PBEsol": 1.29, "RPBE": 1.25, "PBEsol+SOC": 1.22}, {"member": "0.80 nm, of Ta5As5", "note": "In RPBE the conductance changes by over half within 0.1 eV of the chemical potential, so a small error in the levels would move it much.", "r²SCAN": 0.314, "PBEsol": 0.316, "RPBE": 0.312, "PBEsol+SOC": 0.313}, {"member": "1.01 nm, of Ta8As8", "note": "An atom moved by 1.9 Å from the ideal cut, so this has partly rebuilt itself, and may no longer have the named faces or the crystal's packing.", "r²SCAN": 0.252, "PBEsol": 0.293, "RPBE": 0.264, "PBEsol+SOC": 0.287}, {"member": "1.24 nm, of Ta12As12", "note": "An atom moved by 2.0 Å from the ideal cut, so this has partly rebuilt itself, and may no longer have the named faces or the crystal's packing. It has moments in r²SCAN, unlike the bulk in these runs. r²SCAN tends to overestimate a metal's moments, so they may be too large or spurious. In r²SCAN two starts ended in different states of the spins, and this is the lowest that we found. ", "r²SCAN": 0.137, "PBEsol": 0.172, "RPBE": 0.14}, {"member": "1.64 nm, of Ta21As21", "note": "An atom moved by 0.9 Å from the ideal cut, so this has partly rebuilt itself, and may no longer have the named faces or the crystal's packing. It has moments in r²SCAN, unlike the bulk in these runs. r²SCAN tends to overestimate a metal's moments, so they may be too large or spurious. The methods differ by over half on the largest moment, which is part of their spread. Its moments gain only 9 meV, on few k-points, and weren't checked on denser ones, which removed some such gains in other wires.", "r²SCAN": 0.164, "PBEsol": 0.18, "RPBE": 0.174, "PBEsol+SOC": 0.197}, {"member": "1.86 nm, of Ta27As27", "note": "An atom moved by 0.8 Å from the ideal cut, so this has partly rebuilt itself, and may no longer have the named faces or the crystal's packing. It has moments in r²SCAN, unlike the bulk in these runs. r²SCAN tends to overestimate a metal's moments, so they may be too large or spurious.", "r²SCAN": 0.161, "PBEsol": 0.202, "RPBE": 0.197}], "agreement": {"margin": 0.001, "all methods": {"on_each_member's_sign": {"agree": 7, "disagree": 0}, "on_each_pair's_order": {"agree": 20, "disagree": 1}}, "PBEsol against r²SCAN": {"on_each_member's_sign": {"agree": 7, "disagree": 0}, "on_each_pair's_order": {"agree": 20, "disagree": 1}, "mean_difference": -0.00114, "mean_absolute_difference_as_percent_of_the_mean_size": 9.0, "mean_absolute_difference_in_changes_between_members_as_percent_of_their_mean_size": 12.9}, "RPBE against r²SCAN": {"on_each_member's_sign": {"agree": 7, "disagree": 0}, "on_each_pair's_order": {"agree": 20, "disagree": 1}, "mean_difference": -0.0183, "mean_absolute_difference_as_percent_of_the_mean_size": 7.5, "mean_absolute_difference_in_changes_between_members_as_percent_of_their_mean_size": 12.7}, "PBEsol+SOC against r²SCAN": {"on_each_member's_sign": {"agree": 4, "disagree": 0}, "on_each_pair's_order": {"agree": 6, "disagree": 0}, "mean_difference": 0.00175, "mean_absolute_difference_as_percent_of_the_mean_size": 6.4, "mean_absolute_difference_in_changes_between_members_as_percent_of_their_mean_size": 9.4}}}, {"quantity": "the excess energy over the bulk and any surplus element, for the nominal surface, in J/m²", "methods_and_checks": [{"for": ["0.44 nm, of TaAs2", "1.24 nm, of Ta12As12", "1.86 nm, of Ta27As27"], "about": "Plane-wave DFT in VASP, for perfect, free-standing cuts through the crystal, relaxed in r²SCAN in their shortest repeat, and scaled to each other method's lattice. Sizes are nominal. The ballistic conductance counts the open channels at 300 K, and isn't a resistivity. It hasn't been checked against measurements."}, {"for": ["0.62 nm, of Ta3As3", "0.80 nm, of Ta5As5", "1.01 nm, of Ta8As8", "1.64 nm, of Ta21As21"], "about": "Plane-wave DFT in VASP, for perfect, free-standing cuts through the crystal, relaxed in r²SCAN in their shortest repeat, and scaled to each other method's lattice. PBEsol+SOC has spin–orbit coupling. Sizes are nominal. The ballistic conductance counts the open channels at 300 K, and isn't a resistivity. It hasn't been checked against measurements."}], "members": [{"member": "0.44 nm, of TaAs2", "note": "The density hadn't fully settled in the relaxation's last step, so the structure and the moments that are listed with it are less sure. It has moments in r²SCAN, unlike the bulk in these runs. r²SCAN tends to overestimate a metal's moments, so they may be too large or spurious. In PBEsol the conductance changes by over half within 0.1 eV of the chemical potential, so a small error in the levels would move it much.", "r²SCAN": 1.5, "PBEsol": 1.67, "RPBE": 1.23}, {"member": "0.62 nm, of Ta3As3", "r²SCAN": 1.36, "PBEsol": 1.51, "RPBE": 1.05}, {"member": "0.80 nm, of Ta5As5", "note": "In RPBE the conductance changes by over half within 0.1 eV of the chemical potential, so a small error in the levels would move it much.", "r²SCAN": 1.59, "PBEsol": 1.76, "RPBE": 1.27}, {"member": "1.01 nm, of Ta8As8", "note": "An atom moved by 1.9 Å from the ideal cut, so this has partly rebuilt itself, and may no longer have the named faces or the crystal's packing.", "r²SCAN": 1.8, "PBEsol": 1.97, "RPBE": 1.47}, {"member": "1.24 nm, of Ta12As12", "note": "An atom moved by 2.0 Å from the ideal cut, so this has partly rebuilt itself, and may no longer have the named faces or the crystal's packing. It has moments in r²SCAN, unlike the bulk in these runs. r²SCAN tends to overestimate a metal's moments, so they may be too large or spurious. In r²SCAN two starts ended in different states of the spins, and this is the lowest that we found. ", "r²SCAN": 1.96, "PBEsol": 2.16, "RPBE": 1.6}, {"member": "1.64 nm, of Ta21As21", "note": "An atom moved by 0.9 Å from the ideal cut, so this has partly rebuilt itself, and may no longer have the named faces or the crystal's packing. It has moments in r²SCAN, unlike the bulk in these runs. r²SCAN tends to overestimate a metal's moments, so they may be too large or spurious. The methods differ by over half on the largest moment, which is part of their spread. Its moments gain only 9 meV, on few k-points, and weren't checked on denser ones, which removed some such gains in other wires.", "r²SCAN": 2.07, "PBEsol": 2.26, "RPBE": 1.72}, {"member": "1.86 nm, of Ta27As27", "note": "An atom moved by 0.8 Å from the ideal cut, so this has partly rebuilt itself, and may no longer have the named faces or the crystal's packing. It has moments in r²SCAN, unlike the bulk in these runs. r²SCAN tends to overestimate a metal's moments, so they may be too large or spurious.", "r²SCAN": 2.25, "PBEsol": 2.45, "RPBE": 1.89}], "agreement": {"margin": 0.03, "all methods": {"on_each_member's_sign": {"agree": 7, "disagree": 0}, "on_each_pair's_order": {"agree": 21, "disagree": 0}}, "PBEsol against r²SCAN": {"on_each_member's_sign": {"agree": 7, "disagree": 0}, "on_each_pair's_order": {"agree": 21, "disagree": 0}, "mean_difference": 0.179, "mean_absolute_difference_as_percent_of_the_mean_size": 10.0, "mean_absolute_difference_in_changes_between_members_as_percent_of_their_mean_size": 5.5}, "RPBE against r²SCAN": {"on_each_member's_sign": {"agree": 7, "disagree": 0}, "on_each_pair's_order": {"agree": 21, "disagree": 0}, "mean_difference": -0.329, "mean_absolute_difference_as_percent_of_the_mean_size": 18.4, "mean_absolute_difference_in_changes_between_members_as_percent_of_their_mean_size": 9.6}}}]}